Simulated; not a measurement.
{"material": "P4/mmm TiAl(110) on Cmcm Sr₃Sn₂O₇(100)", "family": "metals on semiconductors and insulators", "design": {"substrate": "Sr3Sn2O7", "film": "TiAl", "fit": 1}, "method": "One abrupt interface between two stoichiometric slabs in vacuum, at 0 K, with the film strained to the substrate. Indices are on the axes of each space group's standard setting. Each crystal was relaxed beforehand in r²SCAN+rVV10 in VASP. The learned potential PET-MAD ranked its faces and endings, and with D3 chose the arrangement, and but for magnetic metals and some other magnets set the film's thinning and inner displacements and each slab's far face, which DFT holds as they are. r²SCAN+rVV10 in our DFT code (PAW, 480 eV, dipole correction) relaxed up to 6 Å on each side of the interface, and the same atoms of each slab alone, for up to three pairs of endings. The values are those of the pair with the highest work of separation less the cost of its two cuts, which is the potential's less what the bare slabs gain in DFT. Band edges are those of the unstrained bulk crystals in HSE06, plus any spin–orbit shift from r²SCAN in VASP, lined up by the atoms' potentials in each slab's middle, and followed to the interface along any field there.", "check_against_measurements": {"summary": "The barriers were compared with published measurements on 249 pairs, whatever face was measured and with a pair's two barriers related by its measured gap, and were 0.45 eV off for electrons and 0.53 for holes (root mean square), with the largest misses on wide gaps. Their differences between two substrates under one metal beat predicting none, though for electrons only narrowly without the gaps of over 5 eV, but those between two metals on one substrate didn't: they were 0.44 eV off against 0.38, though 70% of those measured at 0.2 eV or more had the right sign. The works were compared with those of 62 pairs, mostly from liquid drops on ceramics or glass and then raised by 28% (the median by which the solid metals' calculated surface energies exceed their liquids' measured surface tensions), and were 0.76 J/m² too high on average, most of all on nitrides, SiC and diamond, and their differences were worse than predicting none (1.04 against 0.54 J/m²). The dipole is unchecked. Where two metals' barriers were calculated to differ by 0.65 eV or more, the measured difference was typically a third of that, so a ranking of metals is the calculation's, and may not hold in real contacts. The 25 electron barriers that were calculated at 0.6 eV or less, with 1.5 eV or more for holes, were 0.5 eV too low on average. About a fifth of the library was added after this comparison: most of its magnets, ordered alloys and semimetals, every crystal of over 24 atoms, and those with Pr, Nd or a noble gas. Eleven electron barriers with those metals, seven of them Cr's, were then 0.77 eV off, or 0.43 without Cr on BN, which was 2.2 eV too low. Three more were stopped unfinished.", "properties": {"electron barrier": {"bar": "missed, with an error in a change of substrate of 0.63 eV, against a bar of 0.40 and 1.31 for predicting no change", "least_change_taken_as_resolved": "0.65 eV"}, "hole barrier": {"bar": "missed, with an error in a change of substrate of 0.80 eV, against a bar of 0.40 and 1.71 for predicting no change", "least_change_taken_as_resolved": "0.8 eV"}}, "failed": {"a barrier's change between two metals on one substrate": "an error of 0.44 eV, against a bar of 0.40 and 0.38 for predicting no change", "work of separation": "an error in a change of 1.04 J/m², against a bar of 0.45 and 0.54 for predicting no change"}}, "known_limit": "Against measurements of liquid metals on crystals with a gap, this method's works of separation did worse than predicting no change. They are those of ideal, clean faces, and can be many times the measured ones, above all on diamond, SiC and nitrides. Our DFT code often warns that a k-mesh, which is shifted off Γ, lacks the crystal's symmetry. For 107 bulk crystals with that warning, the HSE06 gaps were within 0.1 eV of VASP's. Its effect on the slabs is untested.", "warnings": ["Nothing tests how far the two crystals would react in time, or whether this interface could be grown. Other faces, endings or oxygen contents can give very different values."], "caution": "Some of these results are doubtful; see the notes after them.", "substrate": {"formula": "Sr3Sn2O7", "space_group": "Cmcm", "lattice_lengths_A": [20.533, 5.791, 5.709], "face": "(100)", "cells_in_the_ending": 1, "outer_planes_before_relaxing": "Sr₂O₂, Sn₂O₂ at 1.9 Å, O₂ at 2.3 Å", "on_the_relaxed_bare_face": "each element's outermost atom lies at a depth of 0.0 Å for O, 0.2 Å for Sr and 2.0 Å for Sn", "hse06_gap_eV": 4.13, "r2scan_rvv10_gap_without_spin_orbit_coupling_eV": 3.16, "spin_orbit_coupling_included": true, "bare_ionisation_energy_eV": 5.35, "bare_electron_affinity_eV": 1.22}, "film": {"formula": "TiAl", "space_group": "P4/mmm", "lattice_lengths_A": [2.806, 2.806, 4.061], "face": "(110)", "cells_in_the_ending": 1, "outer_planes_before_relaxing": "TiAl, TiAl at 2.0 Å", "on_the_relaxed_bare_face": "each element's outermost atom lies at a depth of 0.0 Å for Al and 0.0 Å for Ti", "note": "The lattice lengths are the unstrained crystal's, and the bare levels the strained film's.", "bare_work_function_eV": 4.17}, "fit": "2 cells of TiAl(110) on 1 of Sr₃Sn₂O₇(100), with [1-11] along [001], in 33.1 Å² and 72 atoms; the film is strained by +2.7% and −0.1% in the plane and −1.2% along its normal", "values": {"electron_barrier_eV": -0.2, "hole_barrier_eV": 4.33, "work_of_separation_J_per_m2": 1.64, "shortest_distance_across_A": 1.96, "interface_dipole_eV": 3.15}, "standard_errors": {"electron_barrier_eV": 0.2, "hole_barrier_eV": 0.2, "interface_dipole_eV": 0.2}, "definitions": {"electron_barrier_eV": "The substrate's conduction edge less the Fermi level.", "hole_barrier_eV": "The Fermi level less the substrate's valence edge.", "work_of_separation_J_per_m2": "The energy to part the interface into two relaxed slabs, with the film still strained.", "shortest_distance_across_A": "The shortest distance between an atom of the substrate and one of the film.", "interface_dipole_eV": "How far joining raises the film's levels against the substrate's, from where a common vacuum level puts them.", "standard_errors": "Rough allowances for tied endings, a field in a slab, charge in r²SCAN's bands or a semimetal's gap on the k-mesh. They aren't statistical, and leave out the method's own error."}, "search": ["the learned potential PET-MAD, with D3's dispersion, relaxed 32 placings, and has a work of separation of 2.05 J/m² for this one", "Sr₃Sn₂O₇ ends, before relaxing and in one cell of its face, in Sr₂O₂, Sn₂O₂ at 1.9 Å, O₂ at 2.3 Å", "TiAl ends, before relaxing and in one cell of its face, in TiAl, TiAl at 2.0 Å", "TiAl's (110) is (100) on the fcc-like axes that are often used for it"], "other_endings": [], "bonding": "shortest distance across 1.96 Å (Ti–O, the film's atom first); contacts within 1.17 times their covalent radii and 0.7 Å of both atoms' shortest: Ti–O 6.0 per nm² at 1.96 Å, Al–Sr 6.0 per nm² at 2.99 Å", "structure": {"cell_A": [[5.709, 0.0, 0.0], [0.0, 5.791, 0.0], [0.0, 0.0, 44.8]], "symbols": "O O Sr Sr O O Sn Sn O O Sr Sr O O O O Sn Sn O O Sr Sr O O O O Sr Sr O O Sn Sn O O Sr Sr O O O O Sn Sn O O Sr Sr O O Ti Al Ti Al Ti Al Ti Al Ti Al Ti Al Ti Al Ti Al Ti Al Ti Al Ti Al Ti Al", "substrate_atoms": 48, "positions_from_the_learned_potential_A": [[1.44, 1.78, 7.12], [4.27, 4.01, 7.12], [1.43, 4.23, 7.35], [4.27, 1.55, 7.34], [2.85, 5.78, 8.88], [5.7, 0.0, 8.87], [1.43, 1.44, 9.12], [4.28, 4.35, 9.12], [2.86, 2.89, 9.44], [0.01, 2.9, 9.43], [4.28, 1.47, 11.15], [1.43, 4.32, 11.15], [4.28, 4.74, 11.14], [1.42, 1.05, 11.14], [2.85, 2.9, 12.86], [0.0, 2.9, 12.86], [4.28, 4.35, 13.16], [1.43, 1.44, 13.16], [2.85, 0.0, 13.4], [0.0, 0.0, 13.4], [4.28, 1.51, 14.97], [1.43, 4.28, 14.97], [4.28, 4.03, 15.18], [1.43, 1.76, 15.18], [1.43, 4.65, 17.36], [4.28, 1.14, 17.36], [1.43, 1.39, 17.57], [4.28, 4.41, 17.57], [2.85, 2.9, 19.14], [0.0, 2.9, 19.14], [1.43, 4.34, 19.38], [4.28, 1.45, 19.38], [2.85, 0.0, 19.68], [0.0, 0.0, 19.68], [4.28, 4.36, 21.32], [1.42, 1.44, 21.32], [4.3, 1.82, 21.43], [1.42, 3.97, 21.44], [2.86, 5.79, 23.27], [0.01, 0.0, 23.29], [4.28, 1.48, 23.43], [1.43, 4.32, 23.43], [2.86, 2.9, 23.7], [0.0, 2.9, 23.72], [4.27, 4.43, 25.14], [1.44, 1.36, 25.14], [4.26, 1.22, 25.58], [1.46, 4.58, 25.59], [0.01, 2.9, 37.66], [0.01, 0.0, 37.68], [1.44, 4.34, 35.72], [1.44, 1.45, 35.77], [0.02, 2.89, 33.78], [2.87, 2.9, 33.79], [1.44, 4.35, 31.87], [1.44, 1.45, 31.82], [0.01, 2.9, 29.92], [2.87, 2.9, 29.85], [1.43, 4.39, 27.53], [1.44, 1.49, 28.14], [2.86, 5.79, 37.66], [2.87, 2.9, 37.68], [4.3, 1.45, 35.72], [4.3, 4.35, 35.77], [2.87, 5.79, 33.78], [0.02, 0.0, 33.79], [4.3, 1.44, 31.87], [4.3, 4.34, 31.82], [2.87, 0.0, 29.88], [0.01, 0.0, 29.83], [4.3, 1.4, 27.53], [4.3, 4.31, 28.14]], "relaxed_positions_A": [[1.44, 1.78, 7.12], [4.27, 4.01, 7.12], [1.43, 4.23, 7.35], [4.27, 1.55, 7.34], [2.85, 5.78, 8.88], [5.7, 0.0, 8.87], [1.43, 1.44, 9.12], [4.28, 4.35, 9.12], [2.86, 2.89, 9.44], [0.01, 2.9, 9.43], [4.28, 1.47, 11.15], [1.43, 4.32, 11.15], [4.28, 4.74, 11.14], [1.42, 1.05, 11.14], [2.85, 2.9, 12.86], [0.0, 2.9, 12.86], [4.28, 4.35, 13.16], [1.43, 1.44, 13.16], [2.85, 0.0, 13.4], [0.0, 0.0, 13.4], [4.28, 1.51, 14.97], [1.43, 4.28, 14.97], [4.28, 4.03, 15.18], [1.43, 1.76, 15.18], [1.43, 4.65, 17.36], [4.28, 1.14, 17.36], [1.43, 1.39, 17.57], [4.28, 4.41, 17.57], [2.85, 2.9, 19.14], [0.0, 2.9, 19.14], [1.43, 4.34, 19.38], [4.28, 1.45, 19.38], [2.85, 0.0, 19.68], [0.0, 0.0, 19.68], [4.28, 4.36, 21.38], [1.43, 1.43, 21.38], [4.3, 1.8, 21.42], [1.41, 3.99, 21.42], [2.86, 5.79, 23.25], [0.0, 0.0, 23.28], [4.28, 1.47, 23.45], [1.43, 4.32, 23.45], [2.86, 2.9, 23.66], [0.0, 2.9, 23.7], [4.27, 4.43, 25.16], [1.44, 1.36, 25.16], [4.25, 1.21, 25.61], [1.47, 4.58, 25.61], [-0.0, 2.9, 37.72], [0.0, 0.0, 37.73], [1.43, 4.35, 35.78], [1.43, 1.45, 35.82], [0.01, 2.9, 33.84], [2.86, 2.9, 33.85], [1.43, 4.35, 31.91], [1.44, 1.45, 31.87], [0.01, 2.9, 29.95], [2.86, 2.9, 29.88], [1.44, 4.38, 27.56], [1.43, 1.49, 28.14], [2.85, 5.79, 37.72], [2.86, 2.9, 37.73], [4.29, 1.45, 35.78], [4.29, 4.35, 35.82], [2.86, 5.79, 33.84], [0.01, 0.0, 33.85], [4.29, 1.44, 31.91], [4.29, 4.35, 31.87], [2.86, 0.0, 29.92], [0.01, 0.0, 29.85], [4.28, 1.41, 27.56], [4.29, 4.3, 28.14]], "largest_force_eV_per_A": 0.033}, "notes_on_the_results": {"warnings": ["The Fermi level has reached r²SCAN's own conduction band, whose carriers hold it back, so the barriers are less sure. The edges are read just behind the relaxed atoms.", "A negative barrier's size isn't reliable, since the edges were corrected after the charge had settled, and the k-mesh misses the band's extremum. It means that there is little or no barrier, and that the other is about the gap."]}, "run_times": ["structure search with the learned potential PET-MAD and D3 (72 atoms): 129 s on 16 vCPUs (AMD EPYC).", "r²SCAN+rVV10 potentials and edges of a bulk crystal in our DFT code (24 atoms): 11 s on 16 vCPUs (AMD EPYC).", "HSE06 band edges of a bulk crystal in our DFT code (24 atoms): 8 s on 60 vCPUs (AMD EPYC).", "r²SCAN+rVV10 relaxation of a slab in our DFT code, 3 runs (24 to 72 atoms): 21 to 245 s each on 16 vCPUs (AMD EPYC, Intel Xeon).", "r²SCAN+rVV10 single point of a slab in our DFT code, 3 runs (24 to 72 atoms): 24 to 154 s each on 16 vCPUs (Intel Xeon)."]}